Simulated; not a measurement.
{"formula": "Ca6PtAu", "space_group": "Amm2", "property": "Bader charges", "method": {"name": "r²SCAN, with Bader's analysis of the density", "program": "our DFT code", "known_error": "In our tests on over 100 crystals, our DFT code's and VASP's mean charges of an element differed by 0.01 e in the median, and by about 0.3 e at most, in perchlorates, where our DFT code's match a calculation with all the electrons."}, "notes": ["Sites are numbered by element in the order of the structure's list, and are given only where an element's atoms differ by 0.05 e or more.", "A Bader charge is not an oxidation state: in a salt it's usually smaller, and in an alloy it also counts how the atoms share the space.", "Our own script averages the atoms' charges, and gives any maximum of the density on a bond between two like atoms of a non-metal or metalloid to those atoms.", "Electrons between the atoms, as in an electride, count as an atom's unless the density has a maximum there.", "The values leave out spin–orbit coupling."], "structure": {"cell": {"a": 9.447, "b": 4.126, "c": 13.081}, "sites": [["Ca", "2a", 0, 0, 0], ["Ca", "2b", 0.5, 0, 0.1553], ["Ca", "4c", 0.1789, 0, 0.7323], ["Ca", "4c", 0.31, 0, 0.4337], ["Pt", "2a", 0, 0, 0.3409], ["Au", "2b", 0.5, 0, 0.8256]], "relaxed_in": "r²SCAN", "starting_structure": "a guess, made by putting other elements into another crystal's structure, and relaxing or resizing it with learned potentials"}, "values": {"mean_charges_e": {"Ca": 1.01, "Pt": -3.09, "Au": -2.96}, "charges_of_unlike_sites_e": {"Ca1": 1.07, "Ca2": 1.1, "Ca3": 1.09, "Ca4": 0.86}, "mean_basin_volumes_Å3": {"Ca": 23.1, "Pt": 56.9, "Au": 59.4}}, "ground_state": {"method": "r²SCAN", "program": "our DFT code", "energy_above_hull_meV_per_atom": 11, "magnetic_order": "none"}, "run_times": {"this_property": ["Our DFT code, r²SCAN single point with Bader charges (8 atoms, 400 k-points): 47 s on 4 vCPUs (AMD EPYC)."]}}